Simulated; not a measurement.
{"property": "nucleation of a metal on a surface: a small cluster, flat against heaped", "metal": "Ni", "atoms": 3, "substrate": "monolayer 1T-PtSe₂", "series": ["Ni clusters on monolayer 1T-PtSe₂, by the number of atoms", "Clusters of 3 atoms on monolayer 1T-PtSe₂, by the metal", "Clusters of 3 Ni atoms, by the substrate"], "slab": "It's one free-standing layer. Its cell has 48 atoms.", "method": "Plane-wave PAW DFT, with a dipole correction, a 2×2 k-mesh and 0.03 eV of Gaussian smearing, from which the energies are extrapolated to none. r²SCAN+rVV10 (cutoff 570 eV) chose the structures. PBEsol (420 eV) and rev-vdW-DF2 (420 eV) relaxed those again wherever they give a value, with no wider search. Each of these has its own lattice constant. In the DFT code each final energy had a search for lower electronic states with collinear spins, which doesn't try every magnetic order. There is no spin–orbit, zero-point or thermal term, and no vibrations were calculated. The free atom is in each method's lowest state, which needn't be the real atom's.", "search": "The learned potentials PET-MAD-S v1.6.0 and PET-OMat-S v1.0.0 (with D3) and a third one relaxed 390 random, grown and altered starts, and any that split or came within 4.3 Å of its periodic image was dropped. r²SCAN+rVV10 at 450 eV on a 1×1 k-mesh shifted off Γ began to relax 18 of their low structures, and went on with 7, of which 5 had the full settings. A potential also chose some of the relaxations' steps, but every structure here ends on DFT's own forces (at most 0.06 eV/Å, or 0.08 in the other relaxed methods).", "definitions": "A cluster is heaped if an atom sits on top of others, or stands over 1.2 Å above one and clearly further from the slab, so an upright one counts. Any other is called flat, and can be tilted, puckered or even three-dimensional. Either may be a saddle. One under which a bond of the slab has parted counts apart, as reacted. Reactions, alloying and defects weren't searched for. But for their difference, the energies are of the lower of flat and heaped, and a positive binding is a gain.", "known_errors": "This method missed our own marks against measurements. In r²SCAN+rVV10, dimers' binding on metals had a median error of 47% (0.09 eV; always guessing the measured median gives 34%), too strong in 6 of 14, with the right sign in 10 of 11 changes over 0.1 eV. Lone atoms' binding, nearly all on metals, had a median error of 26% (0.53 eV; always guessing the measured median gives 15%), too strong in 21 of 26, with the right sign in 48 of 62 changes over 0.1 eV. Whether the flat cluster of six is the lower gave the observed wetting in 50 of 59 pairs, and wrongly said 'wets' in 9 and 'does not wet' in 0, while guessing that metals alone are wetted gets 50. No nitride, silica or passivated face was among these. A search of twice the effort from another seed, on 25 random pairs of this sort, ended over 0.1 eV lower for 8 of 129 structures and as much higher for 1 (by at most 1.2 eV, or 11% of that one's binding against free atoms). It found 6 forms that the first hadn't, and missed 3. With a denser mesh (and a metal one layer thicker) or a wider sheet, the binding per atom of 12 clusters of four against free atoms moved by at most 0.09 eV (2%). Heaped less flat moved by at most 0.11 eV (10% of its mean size), but for one case whose new search missed the lowest heap, by 2.0 eV.", "doubts": ["Some of these results are doubtful; see the notes after them."], "energies_eV": {"heaped less flat, for the whole cluster (positive if flat is lower)": {"r²SCAN+rVV10": 0.47, "PBEsol": 1.07, "rev-vdW-DF2": 0.75}, "binding per atom, against lone adatoms": {"r²SCAN+rVV10": 0.2, "PBEsol": 0.15, "rev-vdW-DF2": 0.21}, "binding of the last atom, against a lone adatom": {"r²SCAN+rVV10": 0.55, "PBEsol": 0.51, "rev-vdW-DF2": 0.52}, "energy per atom over the bulk metal": {"r²SCAN+rVV10": 1.94, "PBEsol": 1.74, "rev-vdW-DF2": 1.71}, "binding per atom, against free atoms": {"r²SCAN+rVV10": 2.91, "PBEsol": 3.72, "rev-vdW-DF2": 3.16}}, "agreement_on_the_sign": {"heaped less flat, for the whole cluster (positive if flat is lower)": "all 3 methods agree", "binding per atom, against lone adatoms": "all 3 methods agree"}, "reacted_over_the_lowest_intact_in_r²SCAN+rVV10_eV": -2.65, "structures_in_r²SCAN+rVV10": {"surface_cell_ang": [[14.74, 0.0], [7.37, 12.76]], "flat": {"shape": "planar", "raised_atoms": 0, "distances_between_neighbours_ang": [2.47, 2.48, 3.04], "each_atom's_nearest_in_the_slab_ang": ["Se 2.21, Se 2.21", "Se 2.24, Se 2.28, Se 2.49", "Se 2.24, Se 2.28, Se 2.49"], "heights_over_the_clean_slab's_highest_atom_but_H_ang": [1.15, 1.04, 1.04], "largest_move_of_a_slab_atom_but_H_ang": 0.26, "bader_charge_e": 0.74, "atoms'_Hirshfeld_moments_muB": [0.0, 0.0, 0.0], "moment_of_the_cell_muB": 0.0, "highest_filled_and_lowest_empty_level_on_the_mesh_from_the_vacuum_eV": [-4.87, -4.66], "binding_within_the_cluster_lifted_off_and_frozen_eV": 3.54, "binding_of_that_frozen_cluster_to_the_slab_eV": 5.19, "distance_to_its_periodic_image_ang": 11.7, "atoms_from_its_middle_ang": ["Ni 0.00 -1.30 0.08", "Ni 1.52 0.65 -0.04", "Ni -1.52 0.65 -0.04"], "nearest_slab_atoms_ang": ["Se 1.86 -1.33 -1.11", "Se -1.86 -1.33 -1.11", "Se 0.00 1.79 -1.22", "Se -3.53 1.71 -1.04", "Se 3.54 1.71 -1.04", "Pt -1.85 0.69 -2.66", "Pt 1.85 0.69 -2.66", "Pt 0.00 -2.49 -2.46"]}, "heaped": {"shape": "planar", "raised_atoms": 1, "distances_between_neighbours_ang": [2.23, 2.26, 2.38], "each_atom's_nearest_in_the_slab_ang": ["Se 2.32, Se 2.37, Pt 2.60, Se 2.62", "Se 3.59", "Se 2.27, Se 2.28"], "heights_over_the_clean_slab's_highest_atom_but_H_ang": [1.19, 3.08, 1.25], "largest_move_of_a_slab_atom_but_H_ang": 0.17, "bader_charge_e": 0.57, "atoms'_Hirshfeld_moments_muB": [0.5, 1.3, 0.5], "moment_of_the_cell_muB": 2.0, "highest_filled_and_lowest_empty_level_on_the_mesh_from_the_vacuum_eV": [-4.5, -4.25], "binding_within_the_cluster_lifted_off_and_frozen_eV": 4.47, "binding_of_that_frozen_cluster_to_the_slab_eV": 3.8, "distance_to_its_periodic_image_ang": 12.4, "atoms_from_its_middle_ang": ["Ni 0.84 0.82 -0.65", "Ni -0.19 0.22 1.24", "Ni -0.64 -1.04 -0.59"], "nearest_slab_atoms_ang": ["Se -2.62 -1.15 -1.70", "Se 1.29 -1.22 -1.78", "Se -0.75 2.07 -1.79", "Pt 1.15 0.91 -3.23", "Se 2.91 1.95 -1.78", "Pt -0.70 -2.27 -3.06"]}, "reacted": {"shape": "planar", "distances_between_neighbours_ang": [2.47, 2.48, 2.48], "each_atom's_nearest_in_the_slab_ang": ["Se 2.30, Se 2.32, Se 2.37, Pt 2.60, Pt 2.65", "Se 2.30, Se 2.32, Se 2.37, Pt 2.60, Pt 2.65", "Se 2.31, Se 2.31, Se 2.33, Pt 2.63, Pt 2.64"], "heights_over_the_clean_slab's_highest_atom_but_H_ang": [-0.76, -0.76, -0.77], "slab_bonds_parted": {"Pt–Se": 3}, "largest_move_of_a_slab_atom_but_H_ang": 1.73, "bader_charge_e": 1.16, "atoms'_Hirshfeld_moments_muB": [0.5, 0.5, -0.7], "moment_of_the_cell_muB": 0.0, "highest_filled_and_lowest_empty_level_on_the_mesh_from_the_vacuum_eV": [-5.25, -4.74], "distance_to_its_periodic_image_ang": 12.3, "atoms_from_its_middle_ang": ["Ni 1.24 -0.72 0.00", "Ni -1.23 -0.72 0.00", "Ni 0.00 1.43 0.00"], "nearest_slab_atoms_ang": ["Se 0.00 -2.34 1.07", "Se -2.03 1.19 1.06", "Se 2.03 1.19 1.06", "Se 0.00 2.37 -2.14", "Se -2.12 -1.15 -2.16", "Se 2.12 -1.15 -2.15", "Pt -1.85 -3.19 -0.49", "Pt 1.86 -3.19 -0.50", "Pt -1.86 3.23 -0.51", "Pt 1.86 3.23 -0.51", "Pt -3.73 0.03 -0.49", "Pt 3.73 0.03 -0.49", "Pt 0.00 -0.05 -2.29", "Se 3.71 -2.12 0.82", "Se -3.71 -2.12 0.82", "Se 0.00 4.30 0.79"]}}, "lone_adatom": {"binding_against_the_free_atom_eV": {"r²SCAN+rVV10": 2.71, "PBEsol": 3.57, "rev-vdW-DF2": 2.95}, "in_r²SCAN+rVV10": {"each_atom's_nearest_in_the_slab_ang": ["Se 2.24, Se 2.24, Se 2.24"], "heights_over_the_clean_slab's_highest_atom_but_H_ang": [0.22], "largest_move_of_a_slab_atom_but_H_ang": 0.21, "bader_charge_e": 0.39, "atoms'_Hirshfeld_moments_muB": [0.0], "moment_of_the_cell_muB": 0.0, "highest_filled_and_lowest_empty_level_on_the_mesh_from_the_vacuum_eV": [-5.21, -4.69]}}, "free_atom's_unpaired_electrons": {"r²SCAN+rVV10": 2.0, "PBEsol": 2.0, "rev-vdW-DF2": 2.0, "HSE06+D3(BJ)": 2.0}, "bulk_metal_cohesive_energy_eV": {"r²SCAN+rVV10": 4.85, "PBEsol": 5.46, "rev-vdW-DF2": 4.88}, "clean_slab_in_r²SCAN+rVV10": {"band_edges_from_the_vacuum_on_a_3x3_mesh_through_Gamma_eV": [-5.95, -4.36]}, "other_runs": "Those of the lone adatom, the clean slab and the other references are in this pair's record of two atoms, and each smaller cluster's in its own.", "notes_on_the_results": {"doubts": ["With 2 and 3 Ni a reacted structure lies lower in r²SCAN+rVV10, so the intact ones that the energies use are only metastable.", "The program questioned the state or energy of the free atom in rev-vdW-DF2 (unfinished_search)."]}, "run_times": ["relaxations with a learned potential, and not DFT, 4 runs (51 atoms): 1 to 13 s each on one shared H100.", "search for a cluster's structures on the learned potential PET-MAD-S v1.6.0 (51 atoms): 266 s on 8 vCPUs (AMD EPYC).", "search for a cluster's structures on the learned potential PET-OMat-S v1.0.0 (51 atoms): 360 s on 8 vCPUs (AMD EPYC).", "r²SCAN+rVV10 points of a first look at a cluster, in the DFT code, 9 runs (51 atoms): 99 to 298 s each on 8 vCPUs (AMD EPYC).", "r²SCAN+rVV10 points of a first look at a cluster (first steps chosen on PET-MAD-S v1.6.0, corrected to them), in the DFT code, 5 runs (51 atoms): 103 to 230 s each on 8 vCPUs (AMD EPYC).", "r²SCAN+rVV10 points of a first look at a cluster (first steps chosen on PET-OMat-S v1.0.0, corrected to them), in the DFT code, 4 runs (51 atoms): 139 to 299 s each on 8 vCPUs (AMD EPYC).", "r²SCAN+rVV10 points that relax a cluster (first steps chosen on PET-OMat-S v1.0.0, corrected to them), in the DFT code, 2 runs (51 atoms): 76 to 218 s each on 8 vCPUs (AMD EPYC).", "r²SCAN+rVV10 points that relax a cluster (first steps chosen on PET-MAD-S v1.6.0, corrected to them), in the DFT code, 3 runs (51 atoms): 125 to 176 s each on 8 vCPUs (AMD EPYC).", "r²SCAN+rVV10 points that relax a cluster, in the DFT code, 2 runs (51 atoms): 415 to 1,920 s each on 8 vCPUs (AMD EPYC).", "r²SCAN+rVV10 points that relax a cluster, with the search for lower states (first steps chosen on PET-OMat-S v1.0.0, corrected to them), in the DFT code (51 atoms): 1,112 s on 16 vCPUs (AMD EPYC).", "r²SCAN+rVV10 points that relax a cluster, with the search for lower states (first steps chosen on PET-MAD-S v1.6.0, corrected to them), in the DFT code, 2 runs (51 atoms): 526 to 631 s each on 16 vCPUs (AMD EPYC).", "r²SCAN+rVV10 points that relax a cluster, with the search for lower states, in the DFT code, 4 runs (51 atoms): 709 to 1,863 s each on 16 vCPUs (AMD EPYC).", "PBEsol points that relax a cluster, with the search for lower states (first steps chosen on PET-MAD-S v1.6.0, corrected to them), in the DFT code (51 atoms): 235 s on 16 vCPUs (Intel Xeon).", "rev-vdW-DF2 points that relax a cluster, with the search for lower states (first steps chosen on PET-MAD-S v1.6.0, corrected to them), in the DFT code (51 atoms): 351 s on 16 vCPUs (AMD EPYC 9755).", "r²SCAN+rVV10 single points of a cluster lifted off its slab, with the search for lower states, in the DFT code, 2 runs (3 atoms): 331 to 386 s each on 8 vCPUs (AMD EPYC).", "PBEsol points that relax a cluster, with the search for lower states, in the DFT code (51 atoms): 287 s on 16 vCPUs (AMD EPYC).", "rev-vdW-DF2 points that relax a cluster, with the search for lower states, in the DFT code (51 atoms): 841 s on 16 vCPUs (Intel Xeon)."]}